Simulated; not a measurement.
{"formula": "Zr2Ta3Ru", "space_group": "P6_3/mmc", "property": "plasma frequency and Fermi velocity", "method": {"name": "r²SCAN", "program": "The DFT code and BoltzTraP2 26.3.1", "known_error": "In our tests on 28 metals, its plasma frequencies missed the measured ones by 13% in the median and were mostly too high, most of all in the magnets Fe and FeSn, at 1.7 and 2.6 times the measured."}, "notes": ["BoltzTraP2 interpolated the bands from 504 irreducible k-points. The sums over the Fermi surface are at 300 K, without spin–orbit coupling. The plasma frequency is Drude's, unscreened. All electrons are taken to have one mean free path λ, which isn't calculated. Correlations that make electrons heavier are left out."], "structure": {"cell": {"a": 5.616, "c": 8.469}, "sites": [["Zr", "4f", "1/3", "2/3", 0.0607], ["Ta", "6h", 0.8322, 0.6644, 0.25], ["Ru", "2a", 0, 0, 0]], "relaxed_in": "r²SCAN", "starting_structure": "a guess, made by putting other elements into another crystal's structure, and relaxing or resizing it with learned potentials"}, "values": {"plasma_frequency_eV": 3.11, "rms_fermi_velocity_1e5_m_per_s": 3.82, "resistivity_times_mean_free_path_1e-16_ohm_m2": 20.7, "lowest_plasma_frequency_eV": 2.65, "highest_plasma_frequency_eV": 3.32, "resistivity_times_mean_free_path_along_best_axis_1e-16_ohm_m2": 19.0, "resistivity_times_mean_free_path_along_worst_axis_1e-16_ohm_m2": 25.1}, "ground_state": {"method": "r²SCAN", "program": "dft", "energy_above_hull_meV_per_atom": 0, "magnetic_order": "none"}, "notes_on_the_results": {"notes": ["The plasma frequency is 3.32 eV in the ab plane and 2.65 along c, with a root mean square of 3.11. On their own k-mesh, these sums have 0.49 states per eV and atom at the Fermi level.", "The resistivity times λ is 19.0 × 10⁻¹⁶ Ω m² in the ab plane and 25.1 along c, with a harmonic mean of 20.7."]}, "run_times": {"this_property": ["r²SCAN single point with band energies (12 atoms, 245 k-points, bands at 48 k-points): 21 s on 4 vCPUs (AMD EPYC).", "r²SCAN single point with band energies, 6 runs (12 atoms, 245 k-points): from 10 s (bands at 95 k-points) to 23 s (bands at 320 k-points) on 16 vCPUs (AMD EPYC), summing to 1.7 min.", "BoltzTraP2, band interpolation and Boltzmann transport, 4 runs (12 atoms, 8 bands): from 3 s (198 irreducible k-points) to 7 s (504 irreducible k-points) on 4 vCPUs (AMD EPYC), summing to 18 s.", "Together these used 30 vCPU-minutes."]}}